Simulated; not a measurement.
{"material": "Pnnm CaBr₂(110) on P-4m2 Si₃Ge(112) [diamond structure (110)]", "family": "junctions of semiconductors and insulators", "design": {"substrate": "Si3Ge", "film": "CaBr2", "fit": 1}, "method": "One abrupt interface between two stoichiometric slabs in vacuum, at 0 K, with the film strained to the substrate. Indices are on the axes of each space group's standard setting. Each crystal was relaxed beforehand in r²SCAN+rVV10 in VASP. The learned potential PET-MAD ranked its faces and endings, and with D3 chose the arrangement, and but for magnetic metals and some other magnets set the film's thinning and inner displacements and each slab's far face, which DFT holds as they are. r²SCAN+rVV10 in our DFT code (PAW, 480 eV, dipole correction) relaxed up to 6 Å on each side of the interface, and the same atoms of each slab alone, for up to three pairs of endings. The values are those of the pair with the highest work of separation less the cost of its two cuts, which is the potential's less what the bare slabs gain in DFT. Band edges are those of the unstrained bulk crystals in HSE06, plus any spin–orbit shift from r²SCAN in VASP, lined up by the atoms' potentials in each slab's middle, and followed to the interface along any field there.", "check_against_measurements": {"summary": "The valence offsets were compared with published measurements on 103 pairs, whatever face was measured, and the conduction offsets on 40, many of them derived from measured gaps. They were 0.91 and 0.93 eV off (root mean square). Half of the valence offsets were within 0.38 eV, but 19 missed by over 1 eV, and the worst by 3.9 eV. Sorted afterwards, those with a face that is said to be made neutral by a partly filled plane, or with a warning of a field, did no better than predicting no change, and those with a gap of over 6 eV were about 1.2 eV off. The work and the dipole are unchecked. About a fifth of the library was added after this comparison: most of its magnets, ordered alloys and semimetals, every crystal of over 24 atoms, and those with Pr, Nd or a noble gas.", "properties": {"valence offset": {"bar": "missed, with a mean error in a change of 0.92 eV, against a bar of 0.35 and 1.76 for predicting no change", "least_change_taken_as_resolved": "0.95 eV"}, "conduction offset": {"bar": "missed, with a mean error in a change of 0.70 eV, against a bar of 0.35 and 1.42 for predicting no change", "least_change_taken_as_resolved": "0.95 eV"}}}, "warnings": ["Si₃Ge is a small ordered cell, which stands for a crystal whose mixed atoms are usually disordered. Its gap and band edges may differ from a random one's by a few tenths of an eV.", "Nothing tests how far the two crystals would react in time, or whether this interface could be grown. Other faces, endings or oxygen contents can give very different values."], "caution": "Some of these results are doubtful; see the notes after them.", "substrate": {"formula": "Si3Ge", "space_group": "P-4m2", "lattice_lengths_A": [3.868, 3.868, 5.496], "face": "(112)", "cells_in_the_ending": 1, "outer_planes_before_relaxing": "Si₃Ge, Si₃Ge at 2.0 Å", "on_the_relaxed_bare_face": "each element's outermost atom lies at a depth of 0.0 Å for Ge and 0.3 Å for Si", "hse06_gap_eV": 0.82, "r2scan_rvv10_gap_without_spin_orbit_coupling_eV": 0.47, "spin_orbit_coupling_included": true, "bare_ionisation_energy_eV": 5.24, "bare_electron_affinity_eV": 4.41}, "film": {"formula": "CaBr2", "space_group": "Pnnm", "lattice_lengths_A": [6.596, 6.896, 4.333], "face": "(110)", "cells_in_the_ending": 1, "outer_planes_before_relaxing": "Br, Ca₂Br at 1.8 Å, Br at 2.1 Å", "on_the_relaxed_bare_face": "each element's outermost atom lies at a depth of 0.0 Å for Br and 1.7 Å for Ca", "note": "The lattice lengths are the unstrained crystal's, and the bare levels the strained film's.", "hse06_gap_eV": 5.89, "r2scan_rvv10_gap_without_spin_orbit_coupling_eV": 5.06, "spin_orbit_coupling_included": true, "bare_ionisation_energy_eV": 8.09, "bare_electron_affinity_eV": 2.2}, "fit": "3 cells of CaBr₂(110) on 3 of Si₃Ge(112), with [1-10] along [20-1], in 127.3 Å² and 228 atoms; the film is strained by +3.2% and −0.6% in the plane and −0.9% along its normal", "values": {"valence_offset_eV": -2.63, "conduction_offset_eV": 2.43, "work_of_separation_J_per_m2": 0.43, "shortest_distance_across_A": 2.41, "interface_dipole_eV": 0.22, "alignment": "straddling (type I), with the lower conduction edge in Si₃Ge and the higher valence edge in Si₃Ge"}, "standard_errors": {}, "definitions": {"valence_offset_eV": "The film's valence edge less the substrate's.", "conduction_offset_eV": "The film's conduction edge less the substrate's.", "work_of_separation_J_per_m2": "The energy to part the interface into two relaxed slabs, with the film still strained.", "shortest_distance_across_A": "The shortest distance between an atom of the substrate and one of the film.", "interface_dipole_eV": "How far joining raises the film's levels against the substrate's, from where a common vacuum level puts them."}, "search": ["the learned potential PET-MAD, with D3's dispersion, relaxed 32 placings, and has a work of separation of 0.43 J/m² for this one", "Si₃Ge ends, before relaxing and in one cell of its face, in Si₃Ge, Si₃Ge at 2.0 Å", "CaBr₂ ends, before relaxing and in one cell of its face, in Br, Ca₂Br at 1.8 Å, Br at 2.1 Å", "Si₃Ge's indices are on its ordered cell's axes, and its (112) is the (110) face of its parent diamond structure", "the far face of Si₃Ge, away from the interface, is capped with hydrogen, which the count of atoms includes"], "other_endings": [], "bonding": "shortest distance across 2.41 Å (Br–Si, the film's atom first); contacts within 1.17 times their covalent radii and 0.7 Å of both atoms' shortest: Br–Si 2.4 per nm² at 2.41–2.45 Å, Ca–Ge 1.6 per nm² at 3.09–3.27 Å, Ca–Si 2.4 per nm² at 3.12–3.24 Å", "structure": {"cell_A": [[5.47, 7.754, 0.0], [-10.941, 7.754, 0.0], [0.0, 0.0, 56.0]], "symbols": "Si Ge Si Si Si Ge Si Si Si Ge Si Si Si Ge Si Si Si Ge Si Si Si Ge Si Si Si Ge Si Si Si Ge Si Si Si Ge Si Si Si Ge Si Si Si Ge Si Si Si Ge Si Si H H H H Si Ge Si Si Si Ge Si Si Si Ge Si Si Si Ge Si Si Si Ge Si Si Si Ge Si Si Si Ge Si Si Si Ge Si Si Si Ge Si Si Si Ge Si Si Si Ge Si Si Si Ge Si Si H H H H Si Ge Si Si Si Ge Si Si Si Ge Si Si Si Ge Si Si Si Ge Si Si Si Ge Si Si Si Ge Si Si Si Ge Si Si Si Ge Si Si Si Ge Si Si Si Ge Si Si Si Ge Si Si H H H H Br Br Ca Ca Br Br Br Br Ca Ca Br Br Br Br Ca Ca Br Br Br Br Ca Ca Br Br Br Br Ca Ca Br Br Br Br Ca Ca Br Br Br Br Ca Ca Br Br Br Br Ca Ca Br Br Br Br Ca Ca Br Br Br Br Ca Ca Br Br Br Br Ca Ca Br Br Br Br Ca Ca Br Br", "substrate_atoms": 156, "positions_from_the_learned_potential_A": [[-4.06, 11.55, 8.27], [-2.75, 13.53, 8.29], [-2.75, 9.62, 8.3], [-9.59, 7.72, 8.3], [-1.36, 9.61, 10.19], [-5.46, 11.57, 10.2], [-5.47, 15.44, 10.22], [-6.84, 5.77, 10.22], [-9.57, 7.66, 12.12], [-2.74, 9.63, 12.14], [-2.73, 13.5, 12.15], [-4.1, 11.59, 12.16], [-6.84, 5.72, 14.06], [-5.47, 15.44, 14.08], [-5.47, 11.56, 14.08], [-1.37, 9.64, 14.1], [-4.1, 11.55, 16.0], [-2.74, 13.51, 16.02], [-2.74, 9.63, 16.02], [-9.57, 7.71, 16.04], [-1.37, 9.62, 17.94], [-5.47, 11.58, 17.95], [-5.47, 15.45, 17.95], [-6.84, 5.78, 17.97], [-9.57, 7.69, 19.87], [-2.74, 9.65, 19.89], [-2.74, 13.52, 19.89], [-4.1, 11.61, 19.91], [-6.84, 5.76, 21.81], [-5.47, 15.47, 21.83], [-5.47, 11.6, 21.83], [-1.37, 9.68, 21.85], [-4.1, 11.58, 23.75], [-2.74, 13.54, 23.77], [-2.74, 9.67, 23.77], [-9.57, 7.75, 23.79], [-1.35, 9.65, 25.67], [-5.48, 11.57, 25.71], [-5.48, 15.5, 25.7], [-6.85, 5.78, 25.74], [-9.67, 7.69, 27.66], [-2.72, 9.67, 27.62], [-2.83, 13.54, 27.61], [-4.13, 11.59, 27.69], [-6.73, 5.69, 29.3], [-5.82, 7.82, 29.28], [-5.79, 11.5, 29.39], [-1.1, 9.69, 29.38], [-4.94, 11.55, 7.06], [-7.32, 5.8, 7.05], [-1.89, 9.59, 7.08], [-10.46, 7.72, 7.09], [1.41, 3.8, 8.27], [2.72, 5.78, 8.29], [-8.22, 9.62, 8.3], [1.35, 7.72, 8.3], [-6.83, 9.61, 10.19], [0.01, 3.82, 10.2], [-0.0, 7.69, 10.22], [-6.84, 13.53, 10.22], [1.37, 7.66, 12.12], [-8.21, 9.63, 12.14], [2.74, 5.75, 12.15], [1.37, 3.84, 12.16], [-6.84, 13.48, 14.06], [0.0, 7.68, 14.08], [0.0, 3.8, 14.08], [-6.84, 9.64, 14.1], [1.37, 3.79, 16.0], [2.74, 5.75, 16.02], [-8.21, 9.63, 16.02], [1.37, 7.71, 16.04], [-6.84, 9.62, 17.94], [-0.0, 3.82, 17.95], [0.0, 7.7, 17.95], [-6.84, 13.54, 17.97], [1.37, 7.69, 19.87], [-8.21, 9.65, 19.89], [2.74, 5.77, 19.89], [1.37, 3.85, 19.91], [-6.84, 13.51, 21.81], [-0.0, 7.72, 21.83], [0.0, 3.84, 21.83], [-6.84, 9.68, 21.85], [1.37, 3.83, 23.75], [2.74, 5.79, 23.77], [-8.21, 9.67, 23.77], [1.37, 7.75, 23.79], [-6.84, 9.61, 25.68], [0.0, 3.85, 25.71], [0.01, 7.73, 25.73], [-6.8, 13.57, 25.67], [1.4, 7.73, 27.64], [-8.2, 9.59, 27.64], [2.75, 5.83, 27.53], [1.44, 3.86, 27.62], [-6.7, 13.69, 29.32], [-10.61, 7.74, 29.89], [-0.18, 3.76, 29.25], [-7.21, 9.65, 29.85], [0.53, 3.8, 7.06], [3.62, 5.8, 7.05], [-7.36, 9.59, 7.08], [0.48, 7.72, 7.09], [-4.06, 3.8, 8.27], [-2.75, 5.78, 8.29], [2.72, 9.62, 8.3], [-4.12, 7.72, 8.3], [-1.36, 1.85, 10.19], [0.01, 11.57, 10.2], [-5.47, 7.69, 10.22], [-1.37, 5.77, 10.22], [-4.1, 7.66, 12.12], [2.73, 9.63, 12.14], [-2.73, 5.75, 12.15], [-4.1, 3.84, 12.16], [-1.37, 5.72, 14.06], [-5.47, 7.68, 14.08], [0.0, 11.56, 14.08], [-1.37, 1.89, 14.1], [-4.1, 3.79, 16.0], [-2.74, 5.75, 16.02], [2.74, 9.63, 16.02], [-4.1, 7.71, 16.04], [-1.37, 1.86, 17.94], [0.0, 11.58, 17.95], [-5.47, 7.7, 17.95], [-1.37, 5.78, 17.97], [-4.1, 7.69, 19.87], [2.74, 9.65, 19.89], [-2.74, 5.77, 19.89], [-4.1, 3.85, 19.91], [-1.37, 5.76, 21.81], [-5.47, 7.72, 21.83], [0.0, 11.6, 21.83], [-1.37, 1.92, 21.85], [-4.1, 3.83, 23.75], [-2.74, 5.79, 23.77], [2.74, 9.67, 23.77], [-4.1, 7.75, 23.79], [-1.38, 1.9, 25.72], [0.04, 11.59, 25.77], [-5.47, 7.7, 25.71], [-1.38, 5.81, 25.75], [-4.1, 7.72, 27.64], [-2.64, 1.91, 27.79], [-2.8, 5.77, 27.67], [-4.12, 3.82, 27.82], [-1.07, 5.86, 29.19], [0.28, 7.76, 29.75], [-5.35, 3.92, 29.9], [-1.33, 1.84, 29.87], [-4.94, 3.8, 7.06], [-1.85, 5.8, 7.05], [-1.89, 1.84, 7.08], [-4.99, 7.72, 7.09], [-8.38, 7.53, 48.95], [-4.62, 8.99, 47.7], [-5.43, 11.71, 47.03], [-6.34, 6.54, 47.25], [-2.56, 11.89, 46.77], [-7.98, 8.09, 45.29], [-5.68, 11.35, 44.27], [-2.01, 12.67, 42.67], [-8.23, 7.74, 42.44], [-3.67, 10.32, 42.44], [-5.33, 7.97, 42.22], [-5.41, 11.73, 40.58], [-8.44, 7.45, 39.58], [-4.87, 8.62, 37.94], [-5.62, 11.44, 37.72], [-6.53, 6.27, 37.72], [-2.72, 11.67, 37.49], [-8.27, 7.7, 35.81], [-6.0, 10.77, 35.02], [-2.17, 12.49, 33.51], [-8.52, 7.62, 32.77], [-3.74, 10.06, 33.55], [-5.51, 7.73, 32.85], [-4.85, 11.91, 31.54], [-4.73, 4.95, 48.95], [-0.97, 6.4, 47.7], [-1.78, 9.12, 47.03], [-2.69, 3.95, 47.25], [1.09, 9.3, 46.77], [-4.33, 5.51, 45.29], [-2.03, 8.77, 44.27], [1.64, 10.09, 42.67], [-4.58, 5.15, 42.44], [-0.03, 7.74, 42.44], [-1.69, 5.38, 42.22], [-1.76, 9.14, 40.58], [-4.79, 4.87, 39.58], [-1.22, 6.04, 37.94], [-1.97, 8.86, 37.72], [-2.88, 3.69, 37.72], [0.93, 9.09, 37.49], [-4.56, 5.17, 35.83], [-2.0, 8.35, 34.88], [1.34, 9.82, 33.41], [-4.81, 4.85, 32.91], [-0.18, 7.48, 32.76], [-1.92, 5.14, 32.62], [-2.46, 8.99, 31.26], [-1.08, 2.36, 48.95], [2.68, 3.82, 47.7], [1.87, 6.54, 47.03], [0.95, 1.37, 47.25], [4.73, 6.72, 46.77], [-0.69, 2.92, 45.29], [1.61, 6.18, 44.27], [5.28, 7.51, 42.67], [-0.94, 2.57, 42.44], [3.62, 5.15, 42.44], [1.96, 2.8, 42.22], [1.89, 6.56, 40.58], [-1.15, 2.28, 39.58], [2.43, 3.46, 37.94], [1.68, 6.27, 37.72], [0.76, 1.1, 37.72], [4.58, 6.5, 37.49], [-0.98, 2.58, 35.85], [1.4, 6.1, 34.77], [5.06, 7.26, 33.57], [-1.27, 2.28, 32.95], [-7.38, 12.59, 33.45], [1.63, 2.63, 33.06], [2.55, 5.62, 30.99]], "relaxed_positions_A": [[-4.06, 11.55, 8.27], [-2.75, 13.53, 8.29], [-2.75, 9.62, 8.3], [-9.59, 7.72, 8.3], [-1.36, 9.61, 10.19], [-5.46, 11.57, 10.2], [-5.47, 15.44, 10.22], [-6.84, 5.77, 10.22], [-9.57, 7.66, 12.12], [-2.74, 9.63, 12.14], [-2.73, 13.5, 12.15], [-4.1, 11.59, 12.16], [-6.84, 5.72, 14.06], [-5.47, 15.44, 14.08], [-5.47, 11.56, 14.08], [-1.37, 9.64, 14.1], [-4.1, 11.55, 16.0], [-2.74, 13.51, 16.02], [-2.74, 9.63, 16.02], [-9.57, 7.71, 16.04], [-1.37, 9.62, 17.94], [-5.47, 11.58, 17.95], [-5.47, 15.45, 17.95], [-6.84, 5.78, 17.97], [-9.57, 7.69, 19.87], [-2.74, 9.65, 19.89], [-2.74, 13.52, 19.89], [-4.1, 11.61, 19.91], [-6.84, 5.76, 21.81], [-5.47, 15.47, 21.83], [-5.47, 11.6, 21.83], [-1.37, 9.68, 21.85], [-4.1, 11.58, 23.75], [-2.74, 13.54, 23.77], [-2.74, 9.67, 23.77], [-9.57, 7.75, 23.79], [-1.36, 9.68, 25.68], [-5.46, 11.59, 25.72], [-5.48, 15.51, 25.7], [-6.85, 5.79, 25.75], [-9.67, 7.67, 27.66], [-2.72, 9.7, 27.65], [-2.73, 13.6, 27.68], [-4.08, 11.65, 27.68], [-7.11, 5.78, 29.8], [-5.92, 7.74, 29.19], [-5.76, 11.52, 29.34], [-1.09, 9.76, 29.38], [-4.94, 11.55, 7.06], [-7.32, 5.8, 7.05], [-1.89, 9.59, 7.08], [-10.46, 7.72, 7.09], [1.41, 3.8, 8.27], [2.72, 5.78, 8.29], [-8.22, 9.62, 8.3], [1.35, 7.72, 8.3], [-6.83, 9.61, 10.19], [0.01, 3.82, 10.2], [-0.0, 7.69, 10.22], [-6.84, 13.53, 10.22], [1.37, 7.66, 12.12], [-8.21, 9.63, 12.14], [2.74, 5.75, 12.15], [1.37, 3.84, 12.16], [-6.84, 13.48, 14.06], [0.0, 7.68, 14.08], [0.0, 3.8, 14.08], [-6.84, 9.64, 14.1], [1.37, 3.79, 16.0], [2.74, 5.75, 16.02], [-8.21, 9.63, 16.02], [1.37, 7.71, 16.04], [-6.84, 9.62, 17.94], [0.0, 3.82, 17.95], [0.0, 7.7, 17.95], [-6.84, 13.54, 17.97], [1.37, 7.69, 19.87], [-8.21, 9.65, 19.89], [2.74, 5.77, 19.89], [1.37, 3.85, 19.91], [-6.84, 13.51, 21.81], [0.0, 7.72, 21.83], [0.0, 3.84, 21.83], [-6.84, 9.68, 21.85], [1.37, 3.83, 23.75], [2.74, 5.79, 23.77], [-8.21, 9.67, 23.77], [1.37, 7.75, 23.79], [-6.85, 9.63, 25.69], [-0.03, 3.85, 25.69], [0.01, 7.77, 25.73], [-6.79, 13.57, 25.66], [1.41, 7.73, 27.64], [-8.22, 9.57, 27.64], [2.75, 5.83, 27.52], [1.47, 3.85, 27.58], [-6.71, 13.66, 29.31], [-10.66, 7.71, 29.86], [-0.24, 3.71, 29.13], [-7.14, 9.66, 29.82], [0.53, 3.8, 7.06], [3.62, 5.8, 7.05], [-7.36, 9.59, 7.08], [0.48, 7.72, 7.09], [-4.06, 3.8, 8.27], [-2.75, 5.78, 8.29], [2.72, 9.62, 8.3], [-4.12, 7.72, 8.3], [-1.36, 1.85, 10.19], [0.01, 11.57, 10.2], [-5.47, 7.69, 10.22], [-1.37, 5.77, 10.22], [-4.1, 7.66, 12.12], [2.73, 9.63, 12.14], [-2.73, 5.75, 12.15], [-4.1, 3.84, 12.16], [-1.37, 5.72, 14.06], [-5.47, 7.68, 14.08], [0.0, 11.56, 14.08], [-1.37, 1.89, 14.1], [-4.1, 3.79, 16.0], [-2.74, 5.75, 16.02], [2.74, 9.63, 16.02], [-4.1, 7.71, 16.04], [-1.37, 1.86, 17.94], [0.0, 11.58, 17.95], [-5.47, 7.7, 17.95], [-1.37, 5.78, 17.97], [-4.1, 7.69, 19.87], [2.74, 9.65, 19.89], [-2.74, 5.77, 19.89], [-4.1, 3.85, 19.91], [-1.37, 5.76, 21.81], [-5.47, 7.72, 21.83], [0.0, 11.6, 21.83], [-1.37, 1.92, 21.85], [-4.1, 3.83, 23.75], [-2.74, 5.79, 23.77], [2.74, 9.67, 23.77], [-4.1, 7.75, 23.79], [-1.41, 1.9, 25.73], [0.04, 11.61, 25.76], [-5.48, 7.72, 25.71], [-1.36, 5.83, 25.75], [-4.11, 7.77, 27.65], [-2.67, 2.0, 27.8], [-2.84, 5.79, 27.65], [-4.2, 3.87, 27.84], [-1.06, 5.9, 29.13], [0.27, 7.81, 29.76], [-5.46, 4.03, 29.87], [-1.33, 1.82, 29.88], [-4.94, 3.8, 7.06], [-1.85, 5.8, 7.05], [-1.89, 1.84, 7.08], [-4.99, 7.72, 7.09], [-8.31, 7.51, 48.93], [-4.55, 8.96, 47.68], [-5.36, 11.68, 47.0], [-6.27, 6.51, 47.23], [-2.49, 11.86, 46.74], [-7.91, 8.07, 45.27], [-5.61, 11.33, 44.24], [-1.94, 12.65, 42.64], [-8.16, 7.71, 42.42], [-3.6, 10.3, 42.42], [-5.26, 7.94, 42.19], [-5.34, 11.7, 40.55], [-8.37, 7.43, 39.56], [-4.8, 8.6, 37.92], [-5.55, 11.42, 37.69], [-6.46, 6.25, 37.69], [-2.65, 11.65, 37.47], [-8.22, 7.64, 35.84], [-5.96, 10.73, 35.02], [-2.12, 12.35, 33.59], [-8.5, 7.32, 32.28], [-3.75, 9.99, 33.49], [-5.48, 7.66, 32.79], [-4.88, 11.88, 31.56], [-4.66, 4.92, 48.93], [-0.9, 6.38, 47.68], [-1.71, 9.1, 47.0], [-2.62, 3.93, 47.23], [1.16, 9.28, 46.74], [-4.26, 5.48, 45.27], [-1.96, 8.74, 44.24], [1.71, 10.07, 42.64], [-4.51, 5.13, 42.42], [0.05, 7.71, 42.42], [-1.61, 5.36, 42.19], [-1.69, 9.12, 40.55], [-4.72, 4.84, 39.56], [-1.15, 6.02, 37.92], [-1.9, 8.83, 37.69], [-2.81, 3.66, 37.69], [1.0, 9.06, 37.47], [-4.47, 5.13, 35.8], [-1.99, 8.29, 34.87], [1.42, 9.75, 33.35], [-4.8, 4.79, 32.87], [-0.17, 7.44, 32.8], [-1.85, 5.08, 32.44], [-2.49, 8.9, 31.2], [-1.01, 2.34, 48.93], [2.75, 3.79, 47.68], [1.94, 6.51, 47.0], [1.02, 1.34, 47.23], [4.8, 6.69, 46.74], [-0.62, 2.9, 45.27], [1.68, 6.16, 44.24], [5.35, 7.48, 42.64], [-0.86, 2.54, 42.42], [3.69, 5.13, 42.42], [2.03, 2.77, 42.19], [1.96, 6.54, 40.55], [-1.08, 2.26, 39.56], [2.5, 3.43, 37.92], [1.75, 6.25, 37.69], [0.84, 1.08, 37.69], [4.65, 6.48, 37.47], [-0.9, 2.58, 35.83], [1.41, 6.0, 34.76], [5.09, 7.14, 33.53], [-1.17, 2.17, 32.98], [-7.39, 12.47, 33.39], [1.71, 2.44, 32.96], [2.48, 5.55, 30.96]], "largest_force_eV_per_A": 0.026}, "notes_on_the_results": {"warnings": ["Alone, the slab of Si₃Ge has states deep in its gap, as a face that isn't fully reconstructed does. Its bare levels, the dipole and the work may therefore be far from a real surface's, and so may the line-up where the crystals hardly bond."]}, "run_times": ["structure search with the learned potential PET-MAD and D3 (228 atoms): 511 s on 16 vCPUs (AMD EPYC).", "r²SCAN+rVV10 potentials and edges of a bulk crystal in our DFT code, 2 runs (4 to 6 atoms): 4 s each on 16 vCPUs (AMD EPYC).", "HSE06 band edges of a bulk crystal in our DFT code, 2 runs (4 to 6 atoms): 7 s each on 16 vCPUs (AMD EPYC).", "r²SCAN+rVV10 relaxation of a slab in our DFT code, 3 runs (72 to 228 atoms): 35 to 930 s each on 16 vCPUs (Intel Xeon).", "r²SCAN+rVV10 single point of a slab in our DFT code, 3 runs (72 to 228 atoms): 27 to 223 s each on 16 vCPUs (AMD EPYC, Intel Xeon)."]}